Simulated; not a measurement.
{"series": "Competing phases: rock-salt MO with 2 Sr for M in 16 formula units, with its cations in a quasi-random order, stress-free", "what_changes": "M", "about": "These values are gathered from the members' own records, and the series may have further members that aren't given here. A pair of members is compared in the methods that have both. The methods disagree on it if two put it in opposite orders, each by more than any stated margin, and it's otherwise too close to tell if one is within that margin. Signs are counted likewise. A percentage is null where the mean size is within the margin. Agreement between methods doesn't show that they're right.", "quantities": [{"quantity": "its energy over the compounds into which it could split, in meV per formula unit", "methods_and_checks": ["DFT in VASP at 0 K, in small ordered cells, from structures that the learned potential PET-MAD proposed. Each functional has its own relaxations, but for HSE06, which is on the r²SCAN+rVV10 structures. For such cells it has no check against measurements. A doped cell is one arrangement in one shape of cell, either of which can decide the sign of a change."], "members": [{"member": "Ca", "r²SCAN+rVV10": 31.2, "PBEsol": 29.1, "LDA": 32.0, "HSE06": 30.5}, {"member": "Mg", "r²SCAN+rVV10": 268.7, "PBEsol": 227.2, "LDA": 241.1, "HSE06": 258.6}], "agreement": {"margin": 1.5, "all methods": {"on_each_member's_sign": {"agree": 2, "disagree": 0}, "on_each_pair's_order": {"agree": 1, "disagree": 0}}, "PBEsol against r²SCAN+rVV10": {"on_each_member's_sign": {"agree": 2, "disagree": 0}, "on_each_pair's_order": {"agree": 1, "disagree": 0}, "mean_difference": -21.8, "mean_absolute_difference_as_percent_of_the_mean_size": 14.5, "mean_absolute_difference_in_changes_between_members_as_percent_of_their_mean_size": 16.6}, "LDA against r²SCAN+rVV10": {"on_each_member's_sign": {"agree": 2, "disagree": 0}, "on_each_pair's_order": {"agree": 1, "disagree": 0}, "mean_difference": -13.4, "mean_absolute_difference_as_percent_of_the_mean_size": 9.5, "mean_absolute_difference_in_changes_between_members_as_percent_of_their_mean_size": 12.0}, "HSE06 against r²SCAN+rVV10": {"on_each_member's_sign": {"agree": 2, "disagree": 0}, "on_each_pair's_order": {"agree": 1, "disagree": 0}, "mean_difference": -5.4, "mean_absolute_difference_as_percent_of_the_mean_size": 3.6, "mean_absolute_difference_in_changes_between_members_as_percent_of_their_mean_size": 4.0}}}]}